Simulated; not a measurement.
{"series": "Adsorption of the compounds MCl4 on bare anatase TiO₂(101)", "what_changes": "the central atom M", "about": "These values are gathered from the members' own records, and the series may have further members that aren't given here. A pair of members is compared in the methods that have both. The methods disagree on it if two put it in opposite orders, each by more than any stated margin, and it's otherwise too close to tell if one is within that margin. Signs are counted likewise. A percentage is null where the mean size is within the margin. Agreement between methods doesn't show that they're right.", "quantities": [{"quantity": "adsorption energy, in eV", "methods_and_checks": ["Plane-wave PAW DFT, with one adsorbate in a periodic slab's cell. A learned potential proposed the poses, r²SCAN+rVV10 relaxed the best, and the other functionals took its lowest structure, which they relaxed again on metals and left as it was elsewhere, so another form may be lower in them. Each value is for the lowest structure found in which the adsorbate stays whole, counted from the clean slab and the free adsorbate, and is negative for binding. A member that reacted in every start, or in effect in its lowest structure, is missing. Reactions weren't searched for and no barrier was calculated, so a member with no remark on a lower product may be only metastable too. Members can also differ in their cell, as each one's coverage shows, and unlike surfaces in their slab's thickness and in how fully they're ended."], "members": [{"member": "SiCl4", "note": "0.9 per nm²; Cl partly bonded to the surface's Ti at 3.03 Å; the search also met a lower product of a reaction, at -1.64 eV in r²SCAN+rVV10; its class is unchecked against measurements", "r²SCAN+rVV10": -0.66, "rev-vdW-DF2": -0.51, "RPBE-D3": -0.52, "HSE06-D3": -0.81, "ωB97M-V": -0.71}, {"member": "TiCl4", "note": "0.9 per nm²; Ti bonded to the surface's O at 1.90 Å; its class is unchecked against measurements", "r²SCAN+rVV10": -1.78, "rev-vdW-DF2": -1.3, "RPBE-D3": -0.84, "HSE06-D3": -2.06, "ωB97M-V": -1.74}, {"member": "GeCl4", "note": "0.9 per nm²; Cl bonded to the surface's Ti at 2.97 Å; the search also met a lower product of a reaction, at -1.26 eV in r²SCAN+rVV10; its class is unchecked against measurements", "r²SCAN+rVV10": -0.71, "rev-vdW-DF2": -0.56, "RPBE-D3": -0.56, "HSE06-D3": -0.86, "ωB97M-V": -0.76}, {"member": "ZrCl4", "note": "0.9 per nm²; Zr bonded to the surface's O at 2.09 Å; its class is unchecked against measurements", "r²SCAN+rVV10": -2.67, "rev-vdW-DF2": -2.14, "RPBE-D3": -1.64, "HSE06-D3": -2.95, "ωB97M-V": -2.76}, {"member": "SnCl4", "note": "0.9 per nm²; Sn bonded to the surface's O at 2.02 Å; its class is unchecked against measurements", "r²SCAN+rVV10": -1.6, "rev-vdW-DF2": -1.22, "RPBE-D3": -1.03, "HSE06-D3": -1.72, "ωB97M-V": -1.54}, {"member": "HfCl4", "note": "0.9 per nm²; Hf bonded to the surface's O at 2.07 Å; its class is unchecked against measurements", "r²SCAN+rVV10": -2.64, "rev-vdW-DF2": -2.09, "RPBE-D3": -1.55, "HSE06-D3": -2.9, "ωB97M-V": -2.72}], "agreement": {"margin": 0.05, "all methods": {"on_each_member's_sign": {"agree": 6, "disagree": 0}, "on_each_pair's_order": {"agree": 12, "disagree": 1, "too_close_to_tell": 2}}, "rev-vdW-DF2 against r²SCAN+rVV10": {"on_each_member's_sign": {"agree": 6, "disagree": 0}, "on_each_pair's_order": {"agree": 13, "disagree": 0, "too_close_to_tell": 2}, "mean_difference": 0.373, "mean_absolute_difference_as_percent_of_the_mean_size": 22.3, "mean_absolute_difference_in_changes_between_members_as_percent_of_their_mean_size": 20.2}, "RPBE-D3 against r²SCAN+rVV10": {"on_each_member's_sign": {"agree": 6, "disagree": 0}, "on_each_pair's_order": {"agree": 12, "disagree": 1, "too_close_to_tell": 2}, "mean_difference": 0.653, "mean_absolute_difference_as_percent_of_the_mean_size": 39.0, "mean_absolute_difference_in_changes_between_members_as_percent_of_their_mean_size": 48.4}, "HSE06-D3 against r²SCAN+rVV10": {"on_each_member's_sign": {"agree": 6, "disagree": 0}, "on_each_pair's_order": {"agree": 13, "disagree": 0, "too_close_to_tell": 2}, "mean_difference": -0.207, "mean_absolute_difference_as_percent_of_the_mean_size": 12.3, "mean_absolute_difference_in_changes_between_members_as_percent_of_their_mean_size": 8.1}, "ωB97M-V against r²SCAN+rVV10": {"on_each_member's_sign": {"agree": 6, "disagree": 0}, "on_each_pair's_order": {"agree": 13, "disagree": 0, "too_close_to_tell": 2}, "mean_difference": -0.0283, "mean_absolute_difference_as_percent_of_the_mean_size": 3.7, "mean_absolute_difference_in_changes_between_members_as_percent_of_their_mean_size": 6.9}}}]}